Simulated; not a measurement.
{"formula": "HfMn4In", "space_group": "F-43m", "property": "magnetocrystalline anisotropy and orbital moments", "method": {"name": "r²SCAN with spin–orbit coupling, in the projected form, by second variation, summed by tetrahedra, without the spins' canting", "program": "dft", "known_error": "On 20 ferromagnetic metals in our tests, given their measured structures and orders, it had the measured easy direction for 16 and the anisotropy constant within a factor of two for 10, but another order can reverse its sign. r²SCAN has no unique form for spins that can tilt. On 60 random magnets with small cells, in the DFT code but with smearing, older PAW data and coarser k-meshes, the spin–orbit part in its multicollinear form, which we trust less, differed from the projected form's by a median of 21%, and had the other sign for 6."}, "notes": ["With so heavy an element, second variation can be a third off a self-consistent result.", "The anisotropy is for 0 K, and includes the dipolar energy. We haven't tested the orbital moments against measurements.", "The remaining notes are on the crystal's structure and ground state.", "r²SCAN can give a metal moments that are too large, or that the real one lacks, and can choose the wrong order.", "r²SCAN's large moments on Mn made several metals' volumes over 5% too large in our tests."], "caution": "The crystal's structure or ground state is in some doubt; see the notes after the results.", "values": {"anisotropy_constant_MJ_per_m3": -1.19, "anisotropy_energy_meV_per_magnetic_atom": -0.18, "easy_plane_at_right_angles_to": "c", "direction_is_clear_of_the_k_point_error": true, "orbital_moments_μB": {"spins along c": {"Mn": 0.005}, "spins along a": {"Mn": 0.008}}}, "structure": {"cell": {"a": 7.279}, "sites": [["Hf", "4a", 0, 0, 0], ["Mn", "16e", 0.6245, 0.6245, 0.6245], ["In", "4c", 0.25, 0.25, 0.25]], "relaxed_in": "r²SCAN", "starting_structure": "a guess, made by putting other elements into a known structure and scaling its cell"}, "ground_state": {"method": "r²SCAN", "program": "dft", "energy_above_hull_meV_per_atom": 29, "magnetic_order": "antiferromagnetic"}, "notes_on_the_results": {"notes": ["In the calculated order, spins are opposed in 2/3 of the Mn–Mn pairs at 2.56 Å and in none at 2.58 Å. The real crystal's pattern can be another.", "Spin–orbit coupling is added to the collinear state by second variation. In r²SCAN the spin moments within atomic spheres are Mn ±3.28, In ±0.04 μB.", "The spins lie in the plane at right angles to c. Along c they cost 0.178 meV per magnetic atom more, so K = −1.19 MJ/m³, to within about 0.04 from the k-points and how they are summed. The order has less symmetry than the crystal, and this is for the domain whose spins are reversed by the shortest step along [011] and kept by that along [110].", "In meV per magnetic atom, the energy along a less that along c is made of −0.090 from spin–orbit coupling in second variation with smearing, −0.004 from removing the smearing and −0.085 from the dipolar fields between the atoms (without a sample's shape). Half the change in each element's spin–orbit energy is Hf +0.013, Mn −0.056, In −0.037. That splits what two elements cause together equally between them, and would add up to the first part if second order were exact.", "Orbital moments are means over a site's atoms, projected on orthogonalised (Löwdin) atomic orbitals, in second variation, and positive where parallel to the atom's spin.", "The dipolar part is summed over the spin density of the run without spin–orbit coupling. It leaves out each atom's field on itself, taking an atom to be all the points that lie nearest to it. With touching spheres as the atoms, it would be −0.087 meV per magnetic atom, in place of −0.085.", "In its projected form, r²SCAN sees the spin density only along the direction that is being tested, so a tilt of the spins away from that direction has no exchange field. Symmetry lets the spins cant when they lie along some of these directions. The projected form leaves out the energy of that canting, which can exceed the whole anisotropy, and reverse its sign.", "The finest k-mesh has 1,960 points. The directions' energies are summed on it by tetrahedra, which have no smearing but converge more slowly with the k-mesh. The density, the spin and orbital moments and the elements' shares have a Gaussian smearing of 0.1 eV. The PAW data and the cutoff, of 528 eV, are the defaults of the DFT code.", "The remaining notes are on the crystal's structure and ground state.", "In its magnetic order, a distortion strains the crystal by up to 0.6% and shifts atoms by up to 0.03 Å, which is averaged out in the structure that is given."]}, "run_times": {"this_property": ["r²SCAN single point (12 atoms, 245 k-points, spin-polarised): 1.7 min on 4 vCPUs (Intel Xeon).", "NumPy and SciPy, dipolar sum over the spin density: 19 s on 4 vCPUs (Intel Xeon).", "r²SCAN single point with force-theorem magnetic anisotropy, continued from the converged state (12 atoms, 245 k-points, 1,960-point k-mesh for the non-self-consistent bands, spin-polarised): 23 min on 4 vCPUs (Intel Xeon).", "Together these used 1.7 vCPU-hours."]}}